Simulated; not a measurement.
{"series": "Ordered monolayers: O–H* + R–Si(OH)₃ → O–Si(OH)₂R* + H₂O; hydroxylated rutile SnO₂(110), with 4.7 terminal OH and 4.7 bridging OH per nm²; 4.66 molecules per nm²", "what_changes": "the tail", "about": "These values are gathered from the members' own records, and the series may have further members that aren't given here. A pair of members is compared in the methods that have both. The methods disagree on it if two put it in opposite orders, each by more than any stated margin, and it's otherwise too close to tell if one is within that margin. Signs are counted likewise. A percentage is null where the mean size is within the margin. Agreement between methods doesn't show that they're right.", "quantities": [{"quantity": "the energy of the equation, per molecule, in eV", "methods_and_checks": ["Plane-wave PAW DFT in VASP 6.6.1, at 0 K with no vibrations. rev-vdW-DF2 relaxed the structures, and r²SCAN+rVV10, optB88-vdW and BEEF-vdW are single points on those. These calculations missed our marks against measured monolayers, as their changes of work function are off by 69 to 87%, mostly too negative, and their energies are unchecked. A second, harder search of 55 random layers found a packing over 0.1 eV lower for 3 of them, by up to 0.3 eV (16%). It moved their changes of work function, which depend strongly on the packing, by about 0.14 eV (12%) on average, and by up to 1.6 eV."], "members": [{"member": "R = butyl", "note": "One of the face's O has moved by 1.0 Å under the layer, and the values include that change of the face.", "rev-vdW-DF2": -0.57, "r²SCAN+rVV10": -0.71, "optB88-vdW": -0.79, "BEEF-vdW": -0.05}, {"member": "R = phenyl", "note": "This layer is overcrowded: in rev-vdW-DF2 that of 3.11 per nm², at -0.72 eV a molecule, is lower even per area. One of the face's O has moved by 1.0 Å under the layer, and the values include that change of the face. The layer closes the slab's gap, so electrons pass between the molecules and the slab. These functionals' gaps are too small, so the change of work function may be far off: for a thiol on SnO₂ that transfer made about 1 eV (40%) of it.", "rev-vdW-DF2": -0.43, "r²SCAN+rVV10": -0.55, "optB88-vdW": -0.68, "BEEF-vdW": 0.18}, {"member": "R = octyl", "note": "Protons have made water of 1 of the face's own O in each cell, which stays in the layer.", "rev-vdW-DF2": -0.8, "r²SCAN+rVV10": -0.88, "optB88-vdW": -1.14, "BEEF-vdW": -0.24}, {"member": "R = dodecyl", "note": "One of the face's O has moved by 1.1 Å under the layer, and the values include that change of the face.", "rev-vdW-DF2": -1.13, "r²SCAN+rVV10": -1.25, "optB88-vdW": -1.63, "BEEF-vdW": -0.56}, {"member": "R = octadecyl", "rev-vdW-DF2": -1.64, "r²SCAN+rVV10": -1.74, "optB88-vdW": -2.39, "BEEF-vdW": -0.95}], "agreement": {"margin": 0.1, "all methods": {"on_each_member's_sign": {"agree": 3, "disagree": 1, "too_close_to_tell": 1}, "on_each_pair's_order": {"agree": 10, "disagree": 0}}, "r²SCAN+rVV10 against rev-vdW-DF2": {"on_each_member's_sign": {"agree": 5, "disagree": 0}, "on_each_pair's_order": {"agree": 10, "disagree": 0}, "mean_difference": -0.112, "mean_absolute_difference_as_percent_of_the_mean_size": 12.3, "mean_absolute_difference_in_changes_between_members_as_percent_of_their_mean_size": 4.7}, "optB88-vdW against rev-vdW-DF2": {"on_each_member's_sign": {"agree": 5, "disagree": 0}, "on_each_pair's_order": {"agree": 10, "disagree": 0}, "mean_difference": -0.412, "mean_absolute_difference_as_percent_of_the_mean_size": 45.1, "mean_absolute_difference_in_changes_between_members_as_percent_of_their_mean_size": 44.0}, "BEEF-vdW against rev-vdW-DF2": {"on_each_member's_sign": {"agree": 3, "disagree": 1, "too_close_to_tell": 1}, "on_each_pair's_order": {"agree": 10, "disagree": 0}, "mean_difference": 0.59, "mean_absolute_difference_as_percent_of_the_mean_size": 64.6, "mean_absolute_difference_in_changes_between_members_as_percent_of_their_mean_size": 13.1}}}, {"quantity": "the change of work function, in eV", "methods_and_checks": ["Plane-wave PAW DFT in VASP 6.6.1, at 0 K with no vibrations. rev-vdW-DF2 relaxed the structures, and r²SCAN+rVV10, optB88-vdW and BEEF-vdW are single points on those. These calculations missed our marks against measured monolayers, as their changes of work function are off by 69 to 87%, mostly too negative, and their energies are unchecked. A second, harder search of 55 random layers found a packing over 0.1 eV lower for 3 of them, by up to 0.3 eV (16%). It moved their changes of work function, which depend strongly on the packing, by about 0.14 eV (12%) on average, and by up to 1.6 eV."], "members": [{"member": "R = butyl", "note": "One of the face's O has moved by 1.0 Å under the layer, and the values include that change of the face.", "rev-vdW-DF2": 0.09, "r²SCAN+rVV10": 0.16, "optB88-vdW": 0.1, "BEEF-vdW": 0.11}, {"member": "R = phenyl", "note": "This layer is overcrowded: in rev-vdW-DF2 that of 3.11 per nm², at -0.72 eV a molecule, is lower even per area. One of the face's O has moved by 1.0 Å under the layer, and the values include that change of the face. The layer closes the slab's gap, so electrons pass between the molecules and the slab. These functionals' gaps are too small, so the change of work function may be far off: for a thiol on SnO₂ that transfer made about 1 eV (40%) of it.", "rev-vdW-DF2": -0.63, "r²SCAN+rVV10": -0.19, "optB88-vdW": -0.65, "BEEF-vdW": -0.57}, {"member": "R = octyl", "note": "Protons have made water of 1 of the face's own O in each cell, which stays in the layer.", "rev-vdW-DF2": -0.05, "r²SCAN+rVV10": 0.01, "optB88-vdW": -0.04, "BEEF-vdW": -0.04}, {"member": "R = dodecyl", "note": "One of the face's O has moved by 1.1 Å under the layer, and the values include that change of the face.", "rev-vdW-DF2": 0.08, "r²SCAN+rVV10": 0.15, "optB88-vdW": 0.08, "BEEF-vdW": 0.08}, {"member": "R = octadecyl", "rev-vdW-DF2": 0.06, "r²SCAN+rVV10": 0.12, "optB88-vdW": 0.06, "BEEF-vdW": 0.08}], "agreement": {"margin": 0.3, "all methods": {"on_each_member's_sign": {"agree": 0, "disagree": 0, "too_close_to_tell": 5}, "on_each_pair's_order": {"agree": 3, "disagree": 0, "too_close_to_tell": 7}}, "r²SCAN+rVV10 against rev-vdW-DF2": {"on_each_member's_sign": {"agree": 0, "disagree": 0, "too_close_to_tell": 5}, "on_each_pair's_order": {"agree": 3, "disagree": 0, "too_close_to_tell": 7}, "mean_difference": 0.14, "mean_absolute_difference_as_percent_of_the_mean_size": null, "mean_absolute_difference_in_changes_between_members_as_percent_of_their_mean_size": 49.0}, "optB88-vdW against rev-vdW-DF2": {"on_each_member's_sign": {"agree": 1, "disagree": 0, "too_close_to_tell": 4}, "on_each_pair's_order": {"agree": 4, "disagree": 0, "too_close_to_tell": 6}, "mean_difference": 0.0, "mean_absolute_difference_as_percent_of_the_mean_size": null, "mean_absolute_difference_in_changes_between_members_as_percent_of_their_mean_size": 4.5}, "BEEF-vdW against rev-vdW-DF2": {"on_each_member's_sign": {"agree": 1, "disagree": 0, "too_close_to_tell": 4}, "on_each_pair's_order": {"agree": 4, "disagree": 0, "too_close_to_tell": 6}, "mean_difference": 0.022, "mean_absolute_difference_as_percent_of_the_mean_size": null, "mean_absolute_difference_in_changes_between_members_as_percent_of_their_mean_size": 8.3}}}]}